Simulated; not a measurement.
{"material": "amorphous Si₉₃Al₇ oxynitride with 6% N", "family": "silicate, aluminate and oxynitride glasses", "design": {"Al": 7, "Mg": 0, "Sr": 0, "La": 0, "Y": 0, "Sc": 0, "Ta": 0, "Ti": 0, "nitrogen": 6}, "nominal_atomic_percent": {"Si": 31.98, "Al": 2.41, "O": 61.67, "N": 3.94}, "method": "One small cell of this glass, which a learned potential quenched from the melt. r²SCAN in the DFT code relaxed the atoms without spin, in a cell whose volume the potential had set, and HSE06 was run on the result. A gap lies between a cell's highest filled and lowest empty levels at Γ, so tail and defect states count. The formation energy is from the elements' crystals and O₂ and N₂ molecules, with no correction. The quench is many orders of magnitude faster than any real melt's, and the glass has no hydrogen or pores, so a deposited film may be denser or lighter. This composition may crystallise, unmix or lose nitrogen when it is really melted.", "check_against_measurements": "None of these values has been checked against measurements.", "atoms_in_the_cell": {"Al": 3, "N": 3, "O": 50, "Si": 25}, "shows_crystalline_order": false, "formation_energy_ev_per_atom": -2.773, "r2scan_gap_ev": 5.052, "hse06_gap_ev": 6.074, "relaxation": {"converged": true, "steps": 9, "energy_change_ev": -0.089, "largest_force_left_ev_per_angstrom": 0.023}, "structure_from_the_learned_potential": {"cubic_cell_side_angstrom": 10.54, "positions_angstrom": {"Al": [[4.372, 0.159, 4.275], [6.83, 7.463, 6.181], [8.833, 7.05, 3.463]], "N": [[7.336, 7.985, 4.172], [5.91, 0.653, 8.004], [9.063, 6.937, 1.704]], "O": [[0.798, 4.823, 5.628], [5.551, 9.078, 1.185], [2.956, 9.454, 0.981], [1.587, 8.933, 9.372], [0.546, 9.505, 5.139], [6.073, 2.561, 5.762], [8.44, 9.632, 5.789], [10.248, 6.711, 4.296], [3.207, 7.145, 8.595], [8.839, 2.872, 2.812], [2.227, 5.721, 3.692], [1.825, 4.902, 7.984], [4.082, 9.727, 8.687], [6.363, 8.722, 9.243], [6.665, 6.804, 0.501], [1.867, 5.526, 10.451], [6.096, 6.099, 5.398], [3.957, 3.788, 6.659], [7.883, 7.124, 7.458], [0.269, 1.258, 2.534], [8.167, 9.075, 0.495], [3.211, 9.408, 4.479], [3.654, 2.137, 8.649], [6.01, 3.232, 8.258], [4.766, 6.423, 3.122], [7.294, 5.715, 2.977], [0.26, 4.508, 1.772], [9.917, 5.598, 7.735], [1.898, 7.293, 5.581], [0.306, 8.733, 1.041], [0.04, 3.035, 7.302], [5.654, 8.616, 6.716], [2.424, 9.298, 6.95], [9.815, 2.472, 0.43], [4.727, 0.747, 0.069], [9.798, 1.856, 5.018], [8.192, 4.516, 0.833], [6.071, 10.368, 4.614], [9.535, 7.354, 9.619], [10.191, 8.275, 7.281], [4.372, 0.493, 2.592], [10.226, 0.411, 7.17], [4.079, 4.769, 9.16], [1.828, 2.795, 0.76], [3.229, 4.601, 1.809], [3.792, 1.587, 5.094], [1.02, 0.487, 0.086], [8.185, 2.038, 7.166], [4.375, 4.03, 4.118], [8.482, 0.168, 3.448]], "Si": [[4.523, 2.978, 5.351], [2.721, 5.648, 9.071], [6.595, 2.082, 7.235], [4.54, 0.875, 9.043], [9.362, 7.086, 8.032], [6.192, 6.579, 3.881], [7.75, 5.966, 1.369], [4.411, 3.548, 8.185], [2.054, 8.896, 5.425], [0.486, 4.573, 7.183], [6.682, 8.439, 0.248], [2.771, 8.676, 8.357], [9.983, 9.578, 6.343], [9.404, 3.645, 1.479], [5.712, 9.49, 8.013], [1.124, 6.143, 4.769], [0.62, 1.728, 0.984], [3.67, 5.186, 3.237], [7.513, 9.764, 4.415], [9.463, 8.053, 0.541], [9.703, 1.858, 6.649], [1.494, 9.522, 0.315], [4.38, 10.217, 1.266], [1.783, 4.394, 1.09], [9.464, 1.501, 3.472]]}}, "structure_relaxed_by_dft": {"cubic_cell_side_angstrom": 10.54, "positions_angstrom": {"Al": [[4.375, 0.171, 4.272], [6.848, 7.419, 6.181], [8.822, 7.059, 3.478]], "N": [[7.321, 7.994, 4.204], [5.848, 0.623, 7.923], [9.105, 6.936, 1.719]], "O": [[0.844, 4.818, 5.614], [5.59, 9.087, 1.164], [2.984, 9.45, 1.021], [1.621, 8.95, 9.391], [0.578, 9.532, 5.159], [6.034, 2.57, 5.738], [8.464, 9.658, 5.788], [10.201, 6.729, 4.375], [3.128, 7.084, 8.558], [8.816, 2.868, 2.798], [2.184, 5.794, 3.656], [1.832, 4.782, 7.999], [4.12, 9.653, 8.708], [6.477, 8.77, 9.215], [6.72, 6.832, 0.475], [1.836, 5.502, 10.445], [6.117, 6.06, 5.384], [3.934, 3.77, 6.662], [7.909, 7.112, 7.458], [0.243, 1.253, 2.527], [8.215, 9.088, 0.531], [3.23, 9.396, 4.482], [3.62, 2.092, 8.639], [5.971, 3.175, 8.259], [4.752, 6.442, 3.131], [7.301, 5.758, 2.966], [0.246, 4.491, 1.779], [9.993, 5.666, 7.718], [1.893, 7.308, 5.611], [0.34, 8.749, 1.062], [10.488, 3.069, 7.286], [5.648, 8.544, 6.726], [2.447, 9.309, 6.968], [9.827, 2.475, 0.423], [4.703, 0.738, 0.043], [9.759, 1.844, 5.004], [8.199, 4.526, 0.826], [6.074, 10.381, 4.67], [9.553, 7.377, 9.629], [10.195, 8.327, 7.3], [4.431, 0.496, 2.584], [10.229, 0.447, 7.173], [4.062, 4.722, 9.18], [1.842, 2.799, 0.796], [3.216, 4.629, 1.813], [3.756, 1.598, 5.059], [1.065, 0.508, 0.101], [8.137, 1.99, 7.138], [4.313, 4.065, 4.137], [8.45, 0.167, 3.429]], "Si": [[4.482, 2.982, 5.339], [2.695, 5.588, 9.072], [6.552, 2.065, 7.195], [4.521, 0.83, 9.012], [9.387, 7.124, 8.036], [6.18, 6.583, 3.88], [7.779, 5.983, 1.357], [4.376, 3.5, 8.183], [2.076, 8.91, 5.438], [0.487, 4.575, 7.159], [6.74, 8.469, 0.231], [2.774, 8.645, 8.359], [10.005, 9.611, 6.347], [9.391, 3.634, 1.474], [5.732, 9.462, 7.989], [1.107, 6.173, 4.786], [0.628, 1.739, 0.995], [3.636, 5.226, 3.246], [7.508, 9.775, 4.435], [9.506, 8.064, 0.559], [9.661, 1.862, 6.627], [1.534, 9.54, 0.338], [4.414, 10.22, 1.261], [1.769, 4.392, 1.112], [9.437, 1.492, 3.455]]}}, "run_times": ["a learned potential's quench at 7 K/ps in LAMMPS, 4 melts to a run, 4 runs (399 to 401 atoms): 2,373 to 4,069 s each on 4 vCPUs (AMD EPYC).", "a learned potential's quench of 6 small cells in LAMMPS (79 atoms): 248 s on 4 vCPUs (AMD EPYC).", "r²SCAN relaxation, 6 runs (79 to 81 atoms): 26 to 61 s each on 16 vCPUs (Intel Xeon).", "r²SCAN single point, 6 runs (79 to 81 atoms): 6 to 21 s each on 16 vCPUs (Intel Xeon).", "HSE06 single point, 6 runs (79 to 81 atoms): 19 to 31 s each on 16 vCPUs (AMD EPYC, Intel Xeon)."]}